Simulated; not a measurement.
{"series": "Adsorption of the hydrides of C, N, O and F on α-cristobalite SiO₂(101) with 2.4 OSiMe₃ and 2.4 OH per nm², beyond DFT", "what_changes": "the element", "about": "These values are gathered from the members' own records, and the series may have further members that aren't given here. A pair of members is compared in the methods that have both. The methods disagree on it if two put it in opposite orders, each by more than any stated margin, and it's otherwise too close to tell if one is within that margin. Signs are counted likewise. A percentage is null where the mean size is within the margin. Agreement between methods doesn't show that they're right.", "quantities": [{"quantity": "adsorption energy, in eV", "methods_and_checks": ["Plane-wave PAW DFT, with one adsorbate in a periodic slab's cell. A learned potential proposed the poses, r²SCAN+rVV10 relaxed the best, and the other functionals took its lowest structure, which they relaxed again on metals and left as it was elsewhere, so another form may be lower in them. Each value is for the lowest structure found in which the adsorbate stays whole, counted from the clean slab and the free adsorbate, and is negative for binding. A member that reacted in every start, or in effect in its lowest structure, is missing. Reactions weren't searched for and no barrier was calculated, so a member with no remark on a lower product may be only metastable too. Members can also differ in their cell, as each one's coverage shows, and unlike surfaces in their slab's thickness and in how fully they're ended. The methods beyond DFT are single points on r²SCAN+rVV10's structures. The RPA takes the whole slab and PBEsol's orbitals, and rSE adds renormalised single excitations. A CCSD(T)-corrected value is RPA+rSE's on the slab, or failing that r²SCAN+rVV10's, plus CCSD(T)'s difference from it on a capped cluster."], "members": [{"member": "CH4", "note": "0.6 per nm²; no bond to the surface, reaching below the outermost atoms; in r²SCAN+rVV10 its class is unchecked against measurements; in CCSD(T) its class is unchecked against measurements", "CCSD(T)-corrected": -0.19, "RPA+rSE": -0.2, "RPA": -0.13, "r²SCAN+rVV10": -0.22, "rev-vdW-DF2": -0.19, "RPBE-D3": -0.22, "HSE06-D3": -0.23, "ωB97M-V": -0.24}, {"member": "NH3", "note": "0.6 per nm²; hydrogen-bonded, reaching below the outermost atoms; in r²SCAN+rVV10 its class is unchecked against measurements; in CCSD(T) its class is unchecked against measurements", "CCSD(T)-corrected": -0.68, "RPA+rSE": -0.71, "RPA": -0.57, "r²SCAN+rVV10": -0.77, "rev-vdW-DF2": -0.72, "RPBE-D3": -0.67, "HSE06-D3": -0.73, "ωB97M-V": -0.71}, {"member": "H2O", "note": "0.6 per nm²; hydrogen-bonded, reaching below the outermost atoms; in r²SCAN+rVV10 its class is unchecked against measurements; in CCSD(T) its class is unchecked against measurements", "CCSD(T)-corrected": -0.71, "RPA+rSE": -0.76, "RPA": -0.6, "r²SCAN+rVV10": -0.82, "rev-vdW-DF2": -0.74, "RPBE-D3": -0.63, "HSE06-D3": -0.74, "ωB97M-V": -0.75}, {"member": "HF", "note": "0.6 per nm²; hydrogen-bonded, reaching below the outermost atoms; in r²SCAN+rVV10 its class is unchecked against measurements; in CCSD(T) its class is unchecked against measurements", "CCSD(T)-corrected": -0.56, "RPA+rSE": -0.61, "RPA": -0.49, "r²SCAN+rVV10": -0.68, "rev-vdW-DF2": -0.63, "RPBE-D3": -0.5, "HSE06-D3": -0.61, "ωB97M-V": -0.61}], "agreement": {"margin": 0.05, "all methods": {"on_each_member's_sign": {"agree": 4, "disagree": 0}, "on_each_pair's_order": {"agree": 5, "disagree": 0, "too_close_to_tell": 1}}, "RPA+rSE against CCSD(T)-corrected": {"on_each_member's_sign": {"agree": 4, "disagree": 0}, "on_each_pair's_order": {"agree": 5, "disagree": 0, "too_close_to_tell": 1}, "mean_difference": -0.035, "mean_absolute_difference_as_percent_of_the_mean_size": 6.5, "mean_absolute_difference_in_changes_between_members_as_percent_of_their_mean_size": 8.3}, "RPA against CCSD(T)-corrected": {"on_each_member's_sign": {"agree": 4, "disagree": 0}, "on_each_pair's_order": {"agree": 5, "disagree": 0, "too_close_to_tell": 1}, "mean_difference": 0.0875, "mean_absolute_difference_as_percent_of_the_mean_size": 16.4, "mean_absolute_difference_in_changes_between_members_as_percent_of_their_mean_size": 11.3}, "r²SCAN+rVV10 against CCSD(T)-corrected": {"on_each_member's_sign": {"agree": 4, "disagree": 0}, "on_each_pair's_order": {"agree": 5, "disagree": 0, "too_close_to_tell": 1}, "mean_difference": -0.0875, "mean_absolute_difference_as_percent_of_the_mean_size": 16.4, "mean_absolute_difference_in_changes_between_members_as_percent_of_their_mean_size": 17.3}, "rev-vdW-DF2 against CCSD(T)-corrected": {"on_each_member's_sign": {"agree": 4, "disagree": 0}, "on_each_pair's_order": {"agree": 5, "disagree": 0, "too_close_to_tell": 1}, "mean_difference": -0.035, "mean_absolute_difference_as_percent_of_the_mean_size": 6.5, "mean_absolute_difference_in_changes_between_members_as_percent_of_their_mean_size": 13.1}, "RPBE-D3 against CCSD(T)-corrected": {"on_each_member's_sign": {"agree": 4, "disagree": 0}, "on_each_pair's_order": {"agree": 5, "disagree": 0, "too_close_to_tell": 1}, "mean_difference": 0.03, "mean_absolute_difference_as_percent_of_the_mean_size": 8.4, "mean_absolute_difference_in_changes_between_members_as_percent_of_their_mean_size": 22.6}, "HSE06-D3 against CCSD(T)-corrected": {"on_each_member's_sign": {"agree": 4, "disagree": 0}, "on_each_pair's_order": {"agree": 5, "disagree": 0, "too_close_to_tell": 1}, "mean_difference": -0.0425, "mean_absolute_difference_as_percent_of_the_mean_size": 7.9, "mean_absolute_difference_in_changes_between_members_as_percent_of_their_mean_size": 4.2}, "ωB97M-V against CCSD(T)-corrected": {"on_each_member's_sign": {"agree": 4, "disagree": 0}, "on_each_pair's_order": {"agree": 5, "disagree": 0, "too_close_to_tell": 1}, "mean_difference": -0.0425, "mean_absolute_difference_as_percent_of_the_mean_size": 7.9, "mean_absolute_difference_in_changes_between_members_as_percent_of_their_mean_size": 4.2}}}]}